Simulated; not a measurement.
{"formula": "La2PdAl7", "space_group": "I4_1md", "property": "plasma frequency and Fermi velocity", "method": {"name": "r²SCAN", "program": "The DFT code and BoltzTraP2 26.3.1", "known_error": "In our tests on 28 metals, its plasma frequencies missed the measured ones by 13% in the median and were mostly too high, most of all in the magnets Fe and FeSn, at 1.7 and 2.6 times the measured."}, "notes": ["BoltzTraP2 interpolated the bands from 335 irreducible k-points. The sums over the Fermi surface are at 300 K, without spin–orbit coupling. The plasma frequency is Drude's, unscreened. All electrons are taken to have one mean free path λ, which isn't calculated. Correlations that make electrons heavier are left out."], "caution": "The crystal's structure or ground state is in some doubt; see the notes after the results.", "structure": {"cell": {"a": 6.162, "c": 21.834}, "sites": [["La", "4a", 0, 0, 0], ["La", "4a", 0, 0, 0.4999], ["Pd", "4a", 0, 0, 0.6815], ["Al", "4a", 0, 0, 0.1874], ["Al", "4a", 0, 0, 0.305], ["Al", "4a", 0, 0, 0.7942], ["Al", "16c", 0.2374, 0.2485, 0.8725]], "relaxed_in": "r²SCAN", "starting_structure": "a guess, made by putting other elements into another crystal's structure, and relaxing or resizing it with learned potentials"}, "values": {"plasma_frequency_eV": 2.95, "rms_fermi_velocity_1e5_m_per_s": 5.73, "resistivity_times_mean_free_path_1e-16_ohm_m2": 36.1, "lowest_plasma_frequency_eV": 2.31, "highest_plasma_frequency_eV": 3.23, "resistivity_times_mean_free_path_along_best_axis_1e-16_ohm_m2": 31.8, "resistivity_times_mean_free_path_along_worst_axis_1e-16_ohm_m2": 49.3}, "ground_state": {"method": "r²SCAN", "program": "dft", "energy_above_hull_meV_per_atom": 0, "magnetic_order": "none"}, "notes_on_the_results": {"notes": ["The plasma frequency is 3.23 eV in the ab plane and 2.31 along c, with a root mean square of 2.95. On their own k-mesh, these sums have 0.21 states per eV and atom at the Fermi level.", "The resistivity times λ is 31.8 × 10⁻¹⁶ Ω m² in the ab plane and 49.3 along c, with a harmonic mean of 36.1.", "The remaining notes are on the crystal's structure and ground state.", "Learned potentials relaxed some other structures of this formula and put them higher, and DFT didn't calculate them, so one may still be lower."]}, "run_times": {"this_property": ["r²SCAN single point with band energies, 7 runs (20 atoms, 147 k-points): from 19 s (bands at 30 k-points) to 2.4 min (bands at 335 k-points) on 16 vCPUs (AMD EPYC), summing to 9.2 min.", "BoltzTraP2, band interpolation and Boltzmann transport, 4 runs (20 atoms, 6 bands): from 4 s (30 irreducible k-points) to 5 s (161 irreducible k-points) on 4 vCPUs (AMD EPYC), summing to 17 s.", "Together these used 2.5 vCPU-hours."]}}